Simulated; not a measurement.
{"material": "P4mm BaTiO₃(110) on P-4m2 InGaP₂(100) [zincblende (110)]", "family": "junctions of semiconductors and insulators", "design": {"substrate": "InGaP2", "film": "BaTiO3", "fit": 1}, "method": "One abrupt interface between two stoichiometric slabs in vacuum, at 0 K, with the film strained to the substrate. Indices are on the axes of each space group's standard setting. Each crystal was relaxed beforehand in r²SCAN+rVV10 in VASP. The learned potential PET-MAD ranked its faces and endings, and with D3 chose the arrangement, and but for magnetic metals and some other magnets set the film's thinning and inner displacements and each slab's far face, which DFT holds as they are. r²SCAN+rVV10 in our DFT code (PAW, 480 eV, dipole correction) relaxed up to 6 Å on each side of the interface, and the same atoms of each slab alone, for up to three pairs of endings. The values are those of the pair with the highest work of separation less the cost of its two cuts, which is the potential's less what the bare slabs gain in DFT. Band edges are those of the unstrained bulk crystals in HSE06, plus any spin–orbit shift from r²SCAN in VASP, lined up by the atoms' potentials in each slab's middle, and followed to the interface along any field there.", "check_against_measurements": {"summary": "The valence offsets were compared with published measurements on 103 pairs, whatever face was measured, and the conduction offsets on 40, many of them derived from measured gaps. They were 0.91 and 0.93 eV off (root mean square). Half of the valence offsets were within 0.38 eV, but 19 missed by over 1 eV, and the worst by 3.9 eV. Sorted afterwards, those with a face that is said to be made neutral by a partly filled plane, or with a warning of a field, did no better than predicting no change, and those with a gap of over 6 eV were about 1.2 eV off. The work and the dipole are unchecked. About a fifth of the library was added after this comparison: most of its magnets, ordered alloys and semimetals, every crystal of over 24 atoms, and those with Pr, Nd or a noble gas.", "properties": {"valence offset": {"bar": "missed, with a mean error in a change of 0.92 eV, against a bar of 0.35 and 1.76 for predicting no change", "least_change_taken_as_resolved": "0.95 eV"}, "conduction offset": {"bar": "missed, with a mean error in a change of 0.70 eV, against a bar of 0.35 and 1.42 for predicting no change", "least_change_taken_as_resolved": "0.95 eV"}}}, "warnings": ["Under this face, InGaP₂'s ordered cell has planes with unlike shares of In and Ga, where a random alloy's are alike. So its bare levels and the values belong to this ordering and ending, and needn't be the alloy's.", "InGaP₂ is a small ordered cell, which stands for a crystal whose mixed atoms are usually disordered. Its gap and band edges may differ from a random one's by a few tenths of an eV.", "Nothing tests how far the two crystals would react in time, or whether this interface could be grown. Other faces, endings or oxygen contents can give very different values."], "caution": "Some of these results are doubtful; see the notes after them.", "substrate": {"formula": "InGaP2", "space_group": "P-4m2", "lattice_lengths_A": [3.985, 3.985, 5.709], "face": "(100)", "cells_in_the_ending": 1, "outer_planes_before_relaxing": "GaP, InP at 2.0 Å", "on_the_relaxed_bare_face": "each element's outermost atom lies at a depth of 0.0 Å for P, 0.7 Å for Ga and 2.1 Å for In", "hse06_gap_eV": 1.78, "r2scan_rvv10_gap_without_spin_orbit_coupling_eV": 1.39, "spin_orbit_coupling_included": true, "bare_ionisation_energy_eV": 5.76, "bare_electron_affinity_eV": 3.98}, "film": {"formula": "BaTiO3", "space_group": "P4mm", "lattice_lengths_A": [3.976, 3.976, 4.038], "face": "(110)", "cells_in_the_ending": 1, "outer_planes_before_relaxing": "O, BaTiO at 1.4 Å, O₂ at 2.8 Å (the cut goes through a plane of O₂, and leaves it partly filled, with O)", "on_the_relaxed_bare_face": "each element's outermost atom lies at a depth of 0.0 Å for O, 1.1 Å for Ba and 1.2 Å for Ti", "note": "The lattice lengths are the unstrained crystal's, and the bare levels the strained film's.", "hse06_gap_eV": 3.28, "r2scan_rvv10_gap_without_spin_orbit_coupling_eV": 2.21, "spin_orbit_coupling_included": true, "bare_ionisation_energy_eV": 6.87, "bare_electron_affinity_eV": 3.58}, "fit": "1 cell of BaTiO₃(110) on 1 of InGaP₂(100), with [001] along [010], in 22.7 Å² and 59 atoms; the film is strained by +1.5% and −1.3% in the plane and +0.2% along its normal", "values": {"valence_offset_eV": -3.1, "conduction_offset_eV": -1.6, "work_of_separation_J_per_m2": 1.18, "shortest_distance_across_A": 1.97, "interface_dipole_eV": -2.0, "alignment": "staggered (type II), with the lower conduction edge in BaTiO₃ and the higher valence edge in InGaP₂"}, "standard_errors": {"valence_offset_eV": 0.2, "conduction_offset_eV": 0.2, "interface_dipole_eV": 0.29, "shortest_distance_across_A": 0.12}, "definitions": {"valence_offset_eV": "The film's valence edge less the substrate's.", "conduction_offset_eV": "The film's conduction edge less the substrate's.", "work_of_separation_J_per_m2": "The energy to part the interface into two relaxed slabs, with the film still strained.", "shortest_distance_across_A": "The shortest distance between an atom of the substrate and one of the film.", "interface_dipole_eV": "How far joining raises the film's levels against the substrate's, from where a common vacuum level puts them.", "standard_errors": "Rough allowances for tied endings, a field in a slab, charge in r²SCAN's bands or a semimetal's gap on the k-mesh. They aren't statistical, and leave out the method's own error."}, "search": ["the learned potential PET-MAD, with D3's dispersion, relaxed 32 placings of 2 pairs of endings, and has a work of separation of 1.26 J/m² for this one", "InGaP₂ ends, before relaxing and in one cell of its face, in GaP, InP at 2.0 Å", "BaTiO₃ ends, before relaxing and in one cell of its face, in O, BaTiO at 1.4 Å, O₂ at 2.8 Å (the cut goes through a plane of O₂, and leaves it partly filled, with O)", "InGaP₂'s indices are on its ordered cell's axes, and its (100) is the (110) face of its parent zincblende"], "other_endings": ["in the same DFT with InGaP₂ ending in InP, GaP at 2.0 Å, which ranks 0.00 J/m² behind: valence offset −3.03 eV, conduction offset −1.53 eV, dipole −1.59 eV and work of separation 1.18 J/m², with a bare ionisation energy of 5.42 eV for InGaP₂ and O–In nearest across (its joined cell's furthest atom, of Ba, moved 0.27 Å; less sure, for charge in r²SCAN's own bands)", "another pair of endings ties with the first, in this ranking or in the potential's alone, so its values could have come first"], "bonding": "shortest distance across 1.97 Å (O–Ga, the film's atom first); contacts within 1.17 times their covalent radii and 0.7 Å of both atoms' shortest: O–Ga 4.4 per nm² at 1.97 Å, Ba–P 4.4 per nm² at 3.17 Å", "structure": {"cell_A": [[3.985, 0.0, 0.0], [0.0, 5.709, 0.0], [0.0, 0.0, 57.6]], "symbols": "In P Ga P In P Ga P In P Ga P In P Ga P In P Ga P In P Ga P O Ba Ti O O O Ba Ti O O O Ba Ti O O O Ba Ti O O O Ba Ti O O O Ba Ti O O O Ba Ti O O", "substrate_atoms": 24, "positions_from_the_learned_potential_A": [[3.98, 5.31, 7.83], [1.99, 3.95, 7.27], [1.99, 2.84, 9.38], [0.0, 1.53, 9.41], [0.0, 5.7, 11.44], [1.99, 4.13, 11.41], [1.99, 2.85, 13.41], [0.0, 1.55, 13.41], [0.0, 0.0, 15.4], [1.99, 4.16, 15.4], [1.99, 2.85, 17.39], [0.0, 1.55, 17.39], [0.0, 0.0, 19.38], [1.99, 4.16, 19.38], [1.99, 2.85, 21.38], [0.0, 1.55, 21.38], [0.0, 0.0, 23.37], [1.99, 4.16, 23.37], [1.99, 2.85, 25.37], [3.98, 1.54, 25.36], [3.98, 0.02, 27.4], [1.98, 4.18, 27.31], [1.98, 2.74, 29.2], [3.98, 1.46, 29.42], [2.09, 4.06, 50.33], [0.11, 5.5, 49.28], [2.11, 2.86, 49.09], [0.08, 2.48, 49.16], [2.07, 1.05, 47.8], [2.08, 4.0, 47.68], [0.12, 2.64, 46.3], [2.17, 5.56, 46.35], [0.05, 5.46, 46.35], [2.08, 4.02, 44.92], [2.08, 1.17, 44.92], [0.13, 5.45, 43.51], [2.16, 2.6, 43.51], [0.06, 2.6, 43.51], [2.08, 1.17, 42.11], [2.08, 4.02, 42.1], [0.13, 2.6, 40.7], [2.16, 5.45, 40.7], [0.06, 5.45, 40.7], [2.08, 4.02, 39.29], [2.08, 1.17, 39.29], [0.13, 5.45, 37.88], [2.16, 2.6, 37.88], [0.06, 2.6, 37.88], [2.08, 1.14, 36.41], [2.08, 3.98, 36.46], [0.13, 2.59, 35.11], [2.18, 5.49, 35.05], [0.04, 5.41, 35.03], [2.07, 3.95, 33.67], [2.05, 0.98, 33.52], [0.12, 5.32, 32.04], [2.18, 2.65, 32.41], [0.04, 2.46, 32.41], [2.03, 3.69, 30.9]], "relaxed_positions_A": [[3.98, 5.31, 7.83], [1.99, 3.95, 7.27], [1.99, 2.84, 9.38], [0.0, 1.53, 9.41], [0.0, 5.7, 11.44], [1.99, 4.13, 11.41], [1.99, 2.85, 13.41], [0.0, 1.55, 13.41], [0.0, 0.0, 15.4], [1.99, 4.16, 15.4], [1.99, 2.85, 17.39], [0.0, 1.55, 17.39], [0.0, 0.0, 19.38], [1.99, 4.16, 19.38], [1.99, 2.85, 21.38], [0.0, 1.55, 21.38], [0.0, 0.0, 23.37], [1.99, 4.16, 23.37], [1.98, 2.85, 25.36], [3.98, 1.54, 25.37], [3.96, 0.02, 27.4], [1.97, 4.18, 27.32], [1.97, 2.75, 29.2], [3.96, 1.47, 29.45], [2.1, 4.06, 50.32], [0.12, 5.5, 49.27], [2.12, 2.86, 49.07], [0.1, 2.48, 49.15], [2.09, 1.04, 47.79], [2.09, 4.0, 47.66], [0.14, 2.64, 46.29], [2.19, 5.55, 46.34], [0.07, 5.46, 46.34], [2.09, 4.02, 44.91], [2.09, 1.17, 44.91], [0.14, 5.45, 43.5], [2.17, 2.59, 43.5], [0.07, 2.6, 43.5], [2.09, 1.17, 42.09], [2.09, 4.02, 42.09], [0.14, 2.59, 40.68], [2.17, 5.45, 40.68], [0.07, 5.45, 40.68], [2.09, 4.02, 39.28], [2.09, 1.17, 39.27], [0.14, 5.45, 37.87], [2.17, 2.59, 37.87], [0.07, 2.6, 37.87], [2.09, 1.14, 36.42], [2.09, 3.97, 36.47], [0.14, 2.59, 35.1], [2.19, 5.49, 35.03], [0.05, 5.41, 35.04], [2.09, 3.95, 33.68], [2.06, 0.98, 33.54], [0.14, 5.33, 32.02], [2.19, 2.67, 32.4], [0.05, 2.49, 32.43], [2.05, 3.74, 30.91]], "largest_force_eV_per_A": 0.027}, "notes_on_the_results": {"warnings": ["BaTiO₃'s bare levels, and so the dipole, are those of its partly filled plane, and may be far from a real surface's. So may the line-up, where the crystals hardly bond.", "In r²SCAN's narrower gaps the two crystals' bands overlap, so charge that passes between them may make the offsets too small."]}, "run_times": ["structure search with the learned potential PET-MAD and D3 (59 atoms): 151 s on 16 vCPUs (Intel Xeon).", "r²SCAN+rVV10 potentials and edges of a bulk crystal in our DFT code, 2 runs (4 to 5 atoms): 5 to 7 s each on 16 vCPUs (AMD EPYC, Intel Xeon).", "HSE06 band edges of a bulk crystal in our DFT code, 2 runs (4 to 5 atoms): 8 to 14 s each on 16 vCPUs (AMD EPYC, Intel Xeon).", "r²SCAN+rVV10 relaxation of a slab in our DFT code, 5 runs (24 to 59 atoms): 34 to 145 s each on 16 vCPUs (AMD EPYC, Intel Xeon).", "r²SCAN+rVV10 single point of a slab in our DFT code, 5 runs (24 to 59 atoms): 13 to 55 s each on 16 vCPUs (AMD EPYC)."]}